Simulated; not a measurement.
{"property": "local vibrational modes of a defect", "host": "zinc-blende GaAs", "formula": "GaAs", "defect": "As on a site of Ga paired with B on a site of Ga", "symbol": "As_Ga–B_Ga", "charge": "0", "space_group_of_the_host": "F-43m", "series": ["Local modes of B on a site of Ga paired with another defect, in zinc-blende GaAs", "Local modes of As_Ga–B_Ga in zinc-blende GaAs, by charge", "Local modes of As_Ga–B_Ga(0) across hosts"], "method": "Every value is calculated by DFT, and not measured, in the plane-wave PAW program VASP 6.6.1, and is in the meta-GGA r²SCAN unless it's under another method's name. The cell has 64 sites, on the lattice of r²SCAN in our DFT code, with a shifted 2×2×2 k-mesh, a cutoff of 500 eV and the PAW files As_GW, B_GW and Ga_d_GW. Each run began with a rough one in PBEsol. The form and spin that it starts from were the lowest at this charge in HSE06, in a search of many sites, shapes and spins in our DFT code, on an earlier build, in which this charge is stable for some Fermi levels. That leaves out states whose carrier spreads into the host's bands. Such a search misses a lower form in about 4% of cases. r²SCAN relaxed that start, and moved the light atom (B#1) by ±0.02 Å along three axes. The other force constants began as the perfect supercell's in r²SCAN, with guessed springs for new bonds. Those that a local mode needs were then calculated, by further moves along it, until at least 95% of it lay along calculated moves. That analysis is by our own code. To compare methods, r²SCAN, the screened hybrid HSE06 and the GGAs PBEsol and RPBE were each set to relax the defect in a cell of 64 sites with one k-point, and to move it there along the highest of those modes, up to three (only the highest of a degenerate set), allowing for a small change in their shape. All keep that one lattice. Each method's own would change its values. There is no dispersion term, spin–orbit coupling, temperature or zero-point expansion of the lattice.", "lab_check": "For modes of heavier atoms, r²SCAN passed a check against 45 measured lines in semiconductors, with none in an oxide. It found no mode for one. Its harmonic values of the rest were 2.0% off on average and 9% at worst, and its changes between defects in one host were 8% off, with the right sign in 269 of the 270 that were over 3%. HSE06 was about 2% off, and PBEsol and RPBE 3 to 4% too low. Over both H and heavier atoms, 45 isotope shifts were 4.6% off. Most of the measured lines were read in abstracts, reviews and tables, and no mode in a gap of the host's bands was among them.", "known_error": "No larger cell was tried in this host. In silicon, a cell of this size with this k-mesh mostly gave wavenumbers up to 3% lower than one of 216 sites, and another structure for H beside Pt or Ag. Harder PAW files at 950 eV changed 115 defects' modes by 0.5% on average and 7% at most. Moving every atom changed three defects' by at most 0.2%. A mode near a band's edge can count as local in one cell and not in another, and one can be missed if it's weakly localised, above all in a gap, or if it lies mostly on a displaced neighbour. Under 1,000 cm⁻¹ HSE06's values, which come from its forces, are now and then rough. ", "definitions": "A local mode here lies outside the perfect crystal's phonon bands (over 1% above their top, or in a gap and 2.5% clear of them), and has at least 30% of its kinetic energy on the light atoms and their neighbours. The defect's other atoms may have modes of their own, which are given apart, and only where they were calculated and lie over 2% above the bands. The point group is that of the atoms within about 3 Å of the defect, to 0.05 Å. Modes that it makes degenerate are given as one, at their mean, since the cell's shape and its k-points can split them, and can lower the point group too. Wavenumbers are harmonic unless they're called anharmonic, and are for each element's commonest isotope. Whether a mode shows in infrared absorption or Raman scattering isn't calculated. A light atom's force constants and own wavenumbers are with every other atom held, along its three principal axes, and aren't lines of a spectrum. Its quartiles are those of the wavenumbers among which its kinetic energy along that axis is shared once all atoms move. Inside the host's bands these are rough, since they rest mostly on the perfect crystal's force constants, and are no sharp lines. A small v is a vacancy.", "structure_in_r²SCAN": {"shape": "One As lies on a 4-fold site of Ga, with 4 As at 2.54 to 2.66 Å. One B lies on a 4-fold site of Ga, with 4 As at 2.12 to 2.18 Å. Those two atoms are 4.06 Å apart.", "point_group": "Cs", "atoms_Å": {"B#1": "0.000 0.000 0.000", "As#2": "-1.198 -1.273 1.197", "As#3": "1.227 -1.248 -1.227", "As#4": "1.210 1.268 1.301", "As#5": "-1.301 1.268 -1.210", "As#6": "-2.870 -0.051 2.870"}, "largest_force_left_eV/Å": 0.005}, "electrons_in_r²SCAN": {"net_spin_μB": 0, "least_gap_within_one_spin_at_the_k_point_eV": 0.76, "energies_of_other_net_spins_above_it_unrelaxed_with_64_sites_and_one_k_point_eV": {"2 μB": 1.13}}, "top_of_the_host's_phonon_bands_in_r²SCAN": "285 cm⁻¹, from the force constants of a perfect cell of 216 sites. Those lack the long-range field of the longest longitudinal optical waves, which may lie higher, or in a gap. Without that field a gap among the optical bands can also close, and a mode in it then isn't listed.", "local_modes": [{"r²SCAN_wavenumber_cm⁻¹": 521, "degeneracy": 1, "lies": "83% above the host's phonon bands", "shares_of_its_kinetic_energy": {"B#1": 0.93, "As#2": 0.04}, "moves_for_a_longest_of_1": {"B#1": "0.69 0.23 -0.69", "As#2": "-0.04 -0.05 0.04", "As#3": "-0.04 0.02 0.04"}, "changes_of_bonds_with_those_moves": {"B#1–As#2": 0.99, "B#1–As#3": -0.71, "B#1–As#5": -0.11, "B#1–As#4": -0.11}, "direction_of_B#1's_move": "13° from a ⟨110⟩ direction", "isotopes_in_r²SCAN": [{"change": "¹⁰B in place of ¹¹B at B#1", "wavenumber_cm⁻¹": 545, "shift_cm⁻¹": 23.7}], "by_method_with_64_sites_and_one_k_point_cm⁻¹": {"r²SCAN": 546, "HSE06": 563, "PBEsol": 541, "RPBE": 549}, "methods'_range_as_%_of_their_mean": 4.0}, {"r²SCAN_wavenumber_cm⁻¹": 500, "degeneracy": 1, "lies": "75% above the host's phonon bands", "shares_of_its_kinetic_energy": {"B#1": 0.93, "As#3": 0.03}, "moves_for_a_longest_of_1": {"B#1": "-0.16 0.97 0.16", "As#3": "0.04 -0.05 -0.03"}, "changes_of_bonds_with_those_moves": {"B#1–As#2": 0.44, "B#1–As#3": 0.82, "B#1–As#5": -0.61, "B#1–As#4": -0.61}, "direction_of_B#1's_move": "13° from a ⟨100⟩ direction", "isotopes_in_r²SCAN": [{"change": "¹⁰B in place of ¹¹B at B#1", "wavenumber_cm⁻¹": 522, "shift_cm⁻¹": 22.6}], "by_method_with_64_sites_and_one_k_point_cm⁻¹": {"r²SCAN": 511, "HSE06": 544, "PBEsol": 523, "RPBE": 538}, "methods'_range_as_%_of_their_mean": 6.3}, {"r²SCAN_wavenumber_cm⁻¹": 479, "degeneracy": 1, "lies": "68% above the host's phonon bands", "shares_of_its_kinetic_energy": {"B#1": 0.93, "As#4": 0.02, "As#5": 0.02}, "moves_for_a_longest_of_1": {"B#1": "-0.70 0.00 -0.71", "As#4": "0.04 0.02 0.04", "As#5": "0.04 -0.02 0.04"}, "changes_of_bonds_with_those_moves": {"B#1–As#5": -0.87, "B#1–As#4": 0.87}, "direction_of_B#1's_move": "0° from a ⟨110⟩ direction", "isotopes_in_r²SCAN": [{"change": "¹⁰B in place of ¹¹B at B#1", "wavenumber_cm⁻¹": 500, "shift_cm⁻¹": 21.7}], "by_method_with_64_sites_and_one_k_point_cm⁻¹": {"r²SCAN": 473, "HSE06": 501, "PBEsol": 480, "RPBE": 493}, "methods'_range_as_%_of_their_mean": 5.7}], "light_atoms_in_r²SCAN": [{"atom": "B#1", "neighbours_Å": {"As#2": 2.118, "As#3": 2.137, "As#5": 2.183, "As#4": 2.183}, "principal_axes": [{"axis": "-0.69 -0.26 0.68", "force_constant_eV/Å²": 10.3, "own_wavenumber_cm⁻¹": 505, "quartiles_cm⁻¹": [520, 520, 520]}, {"axis": "-0.19 0.97 0.18", "force_constant_eV/Å²": 9.47, "own_wavenumber_cm⁻¹": 484, "quartiles_cm⁻¹": [500, 500, 500]}, {"axis": "-0.70 0.00 -0.71", "force_constant_eV/Å²": 8.72, "own_wavenumber_cm⁻¹": 464, "quartiles_cm⁻¹": [480, 480, 480]}]}], "bonds_by_method_with_64_sites_and_one_k_point_Å": {"mean from B#1 to As#2, As#3, As#5 and As#4": {"r²SCAN": 2.147, "HSE06": 2.137, "PBEsol": 2.138, "RPBE": 2.133}}, "host_crystal": {"primitive_cell_Å": ["2.8340 -2.8341 0.0000", "-2.8340 0.0000 -2.8340", "2.8340 2.8341 0.0000"], "supercell_matrices": {"64 sites": [[2, 4, 2], [2, 0, 2], [2, 0, -2]]}}, "run_times": ["r²SCAN relaxation, force constants and local modes, in VASP, in the small cell, on a 2×2×2 k-mesh (64 atoms): 2,469 s on 32 vCPUs (AMD EPYC).", "r²SCAN relaxation and displacements, in VASP, in the small cell (64 atoms): 811 s on 16 vCPUs (AMD EPYC).", "HSE06 relaxation and displacements, in VASP, in the small cell (64 atoms): 1,634 s on 32 vCPUs (Intel Xeon).", "PBEsol relaxation and displacements, in VASP, in the small cell (64 atoms): 318 s on 16 vCPUs (AMD EPYC).", "RPBE relaxation and displacements, in VASP, in the small cell (64 atoms): 410 s on 16 vCPUs (AMD EPYC).", "r²SCAN single point at another spin, in VASP, in the small cell (64 atoms): 223 s on 32 vCPUs (AMD EPYC)."]}